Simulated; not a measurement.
{"property": "how strain changes a point defect's energies", "host": "wurtzite GaN", "formula": "GaN", "defect": "Mg on a site of Ga paired with O on a site of N", "symbol": "Mg_Ga–O_N", "method": "Plane-wave PAW DFT, in a supercell of 156 sites with one k-point away from Γ, Gaussian smearing of 0.01 eV and no symmetry, at 0 K and without vibrations, dispersion or spin–orbit coupling. Each charge starts from its own lowest site, structure and spin, which a search of many sites, rebonded shapes and random moves had found in r²SCAN and HSE06, without strain and with an older build. HSE06 relaxed the atoms to 0.005 eV/Å without strain, and to 0.01 at each strain of the series. DD-r²SCAN and r²SCAN each moved the atoms again, without strain. Each method has its own lattice and elastic constants, and its cutoff's middle is 510 eV in HSE06, 570 eV in DD-r²SCAN and 570 eV in r²SCAN. DD-r²SCAN is a dielectric-dependent global hybrid on r²SCAN, whose 18.4% of exact exchange is the inverse of r²SCAN's optical permittivity. G₀W₀ gives only the slope of the host's gap, on r²SCAN's orbitals and lattice and among 6×6×2 k-points, and warned that its gap or screening isn't converged. Each relaxed cell was searched for lower electronic states. A strained one starts from the unstrained structure and magnetic order, so another form may come lower under strain. Dipoles come from the stress less the perfect supercell's, averaged over the defect's own symmetry.", "known_error": "Against measurements, and as a share of their mean size, HSE06 missed the volumes of 12 dopants in Si, Ge, GaAs and diamond by 20% on average, the pressure shifts of 16 levels in Si, Ge, GaAs and InP by 19%, and the traceless dipoles of 6 defects in Si and diamond by 26%, with every clear sign right. Most of those levels' shifts are largely the band's own. No other host was checked, and so no oxide or nitride.", "definitions": "Strain and stress are positive in tension. The conventional cell's a lies along x and its b in the plane of x and y, and tensors are listed as xx, yy, zz, yz, xz and xy. The elastic dipole is minus the formation energy's slope in the strain, with the atoms' chemical potentials fixed. The relaxation volume is that energy's slope in the pressure, where 1 Å³ is 6.24 meV/GPa. It's the crystal's change of volume at a fixed number of sites. An atom's listed neighbours are only its nearest, and may leave out bonds that are over about a tenth longer. Under biaxial strain the crystal is a film on the named plane with a free face, and under uniaxial stress a bar along the named direction with free sides, both by linear elasticity. Slopes are for the printed orientation under each equivalent plane or direction. The series takes at each sign the one that lowers the energy most, as if the defect could turn. The values hold only for the printed form and its copies under the host's symmetry. Any form on an unlike site or along an unlike bond (basal instead of along c, or the reverse) wasn't strained, though it can lie close in energy and have slopes of the other sign.", "notes": [], "host_crystal": {"space_group": "P6_3mc", "a_b_c_Å": {"HSE06": [3.185, 3.185, 5.178], "DD-r²SCAN": [3.171, 3.171, 5.157], "r²SCAN": [3.184, 3.184, 5.184]}, "volume_per_atom_Å3": {"HSE06": 11.37, "DD-r²SCAN": 11.23, "r²SCAN": 11.38}, "bulk_modulus_GPa": {"HSE06": 199, "DD-r²SCAN": 209, "r²SCAN": 196}, "elastic_constants_in_HSE06_GPa": {"C11": 368, "C12": 134, "C13": 96, "C33": 402, "C44": 101, "C66": 117}, "band_gap_eV": {"HSE06": 3.22, "DD-r²SCAN": 3.81, "r²SCAN": 2.37}, "gap_under_pressure_meV_per_GPa": {"HSE06": 38.6, "DD-r²SCAN": 37.6, "r²SCAN": 35.7, "G₀W₀": 46.2}}, "states": [{"charge": 0, "net_spin_μB": 0, "structure_in_HSE06": {"point_group_within_0.1_Å": "m", "in_words": "One Mg has 3 N at 2.02 to 2.03 Å and 1 O at 2.06 Å, and lies on a site of Ga, which in the perfect crystal has 4 neighbours at a mean 1.95 Å. One O has 3 Ga at 1.98 to 2.00 Å and 1 Mg at 2.06 Å, and lies on a site of N, which in the perfect crystal has 4 neighbours at a mean 1.95 Å.", "nearest_atoms_Å": ["O -0.84 -0.49 -0.33", "Mg 0.84 0.49 0.33", "Ga -2.42 0.51 0.36", "Ga -0.77 -2.35 0.36", "Ga -0.76 -0.44 -2.33", "N 0.83 2.40 -0.32", "N 2.49 -0.48 -0.32", "N 0.83 0.48 2.36"]}, "Bader_charges_and_volumes_in_HSE06": "Mg +1.70 e and 5.1 Å³; O -1.43 e and 13.8 Å³; the perfect host's Ga +1.69 e and 9.1 Å³; the perfect host's N -1.69 e and 13.7 Å³", "elastic_dipole_eV": {"HSE06": [3.5, 3.4, 2.0, 0.0, 0.1, 0.0], "DD-r²SCAN": [3.6, 3.5, 2.0, 0.0, 0.1, 0.1], "r²SCAN": [3.4, 3.4, 2.0, 0.0, 0.0, 0.0]}, "relaxation_volume_Å3": {"HSE06": 2.4, "DD-r²SCAN": 2.3, "r²SCAN": 2.4}, "slopes_of_the_formation_energy": {"meV_per_%_of_biaxial_strain": {"(0 0 1)": {"HSE06": -59, "DD-r²SCAN": -61, "r²SCAN": -59}}, "meV_per_%_of_strain_under_uniaxial_stress": {"[1 0 0], [1 1 0]": {"HSE06": -21, "DD-r²SCAN": -21, "r²SCAN": -20}, "[0 1 0]": {"HSE06": -19, "DD-r²SCAN": -19, "r²SCAN": -19}}}}], "agreement_of_the_methods": "Each of the defect's volumes and slopes has 3 methods. Of the 4 that aren't close to zero, they agree on every sign, and their range is a median 4% of the largest size.", "series_in_HSE06": {"hydrostatic_pressure": {"volume_change_%": [-1.5, 0.0, 1.5], "pressure_GPa": [3.09, 0.0, -2.88], "band_gap_eV": [3.341, 3.225, 3.11], "charge_0": {"change_in_formation_energy_meV": [44, 0, -45], "mean_distance_from_Mg_to_its_3_nearest_N_Å": [2.011, 2.023, 2.035], "mean_distance_from_O_to_its_3_nearest_Ga_Å": [1.977, 1.988, 1.999]}}, "biaxial_strain_on_(0 0 1)": {"strain_%": [-2.0, -1.0, 0.0, 1.0, 2.0], "stress_GPa": [-9.77, -4.71, 0.0, 4.37, 8.4], "volume_change_per_unit_strain": 1.52, "band_gap_eV": [3.321, 3.282, 3.225, 3.094, 2.944], "charge_0": {"change_in_formation_energy_meV": [102, 55, 0, -63, -134], "mean_distance_from_Mg_to_its_3_nearest_N_Å": [1.999, 2.011, 2.023, 2.036, 2.049], "mean_distance_from_O_to_its_3_nearest_Ga_Å": [1.969, 1.979, 1.988, 1.997, 2.007]}}, "uniaxial_stress_along_[1 0 0]_unless_another_is_named": {"strain_%": [-1.0, 0.0, 1.0], "stress_GPa": [-3.15, 0.0, 3.02], "volume_change_per_unit_strain": 0.52, "band_gap_eV": [3.206, 3.225, 3.166], "charge_0": {"direction": ["[0 1 0]", null, "[1 0 0]"], "change_in_formation_energy_meV": [17, 0, -23], "mean_distance_from_Mg_to_its_3_nearest_N_Å": [2.018, 2.023, 2.027], "mean_distance_from_O_to_its_3_nearest_Ga_Å": [1.983, 1.988, 1.99]}}}, "run_times": ["HSE06 relaxation and search for lower states of the perfect supercell, in the DFT code (156 atoms): 30 s on one H200.", "HSE06 relaxation and search for lower states, in the DFT code (156 atoms): 36 s on one H100.", "HSE06 relaxations and searches for lower states under strain of the perfect supercell, in the DFT code, 4 runs (156 atoms): 46 to 88 s each on one H200.", "HSE06 relaxations and searches for lower states under strain, in the DFT code (156 atoms): 223 s on one H100.", "DD-r²SCAN relaxation and search for lower states of the perfect supercell, in the DFT code (156 atoms): 40 s on one H200.", "DD-r²SCAN relaxation and search for lower states, in the DFT code (156 atoms): 39 s on one H100.", "r²SCAN relaxation and search for lower states of the perfect supercell, in the DFT code (156 atoms): 181 s on 8 vCPUs (AMD EPYC).", "r²SCAN relaxation and search for lower states, in the DFT code (156 atoms): 197 s on 8 vCPUs (AMD EPYC)."]}